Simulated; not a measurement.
{"material": "P4/nmm PrOCl(001) on R-3m NaYS₂(10-14)", "family": "junctions of semiconductors and insulators", "design": {"substrate": "NaYS2", "film": "PrOCl", "fit": 1}, "method": "One abrupt interface between two stoichiometric slabs in vacuum, at 0 K, with the film strained to the substrate. Indices are on the axes of each space group's standard setting. Each crystal was relaxed beforehand in r²SCAN+rVV10 in VASP. The learned potential PET-MAD ranked its faces and endings, and with D3 chose the arrangement, and but for magnetic metals and some other magnets set the film's thinning and inner displacements and each slab's far face, which DFT holds as they are. r²SCAN+rVV10 in our DFT code (PAW, 480 eV, dipole correction) relaxed up to 6 Å on each side of the interface, and the same atoms of each slab alone, for up to three pairs of endings. The values are those of the pair with the highest work of separation less the cost of its two cuts, which is the potential's less what the bare slabs gain in DFT. Band edges are those of the unstrained bulk crystals in HSE06, plus any spin–orbit shift from r²SCAN in VASP, lined up by the atoms' potentials in each slab's middle, and followed to the interface along any field there.", "check_against_measurements": {"summary": "The valence offsets were compared with published measurements on 103 pairs, whatever face was measured, and the conduction offsets on 40, many of them derived from measured gaps. They were 0.91 and 0.93 eV off (root mean square). Half of the valence offsets were within 0.38 eV, but 19 missed by over 1 eV, and the worst by 3.9 eV. Sorted afterwards, those with a face that is said to be made neutral by a partly filled plane, or with a warning of a field, did no better than predicting no change, and those with a gap of over 6 eV were about 1.2 eV off. The work and the dipole are unchecked. About a fifth of the library was added after this comparison: most of its magnets, ordered alloys and semimetals, every crystal of over 24 atoms, and those with Pr, Nd or a noble gas.", "properties": {"valence offset": {"bar": "missed, with a mean error in a change of 0.92 eV, against a bar of 0.35 and 1.76 for predicting no change", "least_change_taken_as_resolved": "0.95 eV"}, "conduction offset": {"bar": "missed, with a mean error in a change of 0.70 eV, against a bar of 0.35 and 1.42 for predicting no change", "least_change_taken_as_resolved": "0.95 eV"}}}, "known_limit": "Our DFT code often warns that a k-mesh, which is shifted off Γ, lacks the crystal's symmetry. For 107 bulk crystals with that warning, the HSE06 gaps were within 0.1 eV of VASP's. Its effect on the slabs is untested.", "warnings": ["The 4f electrons of Pr are held in the core, as for a trivalent atom, by pslibrary's PAW files with an added f projector that was set by agreement with VASP.", "In real PrOCl, 4f levels can lie inside this gap, which may then be narrower by over 1 eV, with a higher valence edge, and neither code has them.", "Nothing tests how far the two crystals would react in time, or whether this interface could be grown. Other faces, endings or oxygen contents can give very different values."], "substrate": {"formula": "NaYS2", "space_group": "R-3m", "lattice_lengths_A": [3.959, 3.959, 19.667], "face": "(10-14)", "cells_in_the_ending": 1, "outer_planes_before_relaxing": "NaYS₂, NaYS₂ at 2.9 Å", "on_the_relaxed_bare_face": "each element's outermost atom lies at a depth of 0.0 Å for S, 0.1 Å for Na and 0.3 Å for Y", "hse06_gap_eV": 3.18, "r2scan_rvv10_gap_without_spin_orbit_coupling_eV": 2.63, "spin_orbit_coupling_included": true, "bare_ionisation_energy_eV": 5.79, "bare_electron_affinity_eV": 2.61}, "film": {"formula": "PrOCl", "space_group": "P4/nmm", "lattice_lengths_A": [4.068, 4.068, 6.804], "face": "(001)", "cells_in_the_ending": 1, "outer_planes_before_relaxing": "Cl, Pr at 1.3 Å, O₂ at 2.5 Å", "on_the_relaxed_bare_face": "each element's outermost atom lies at a depth of 0.0 Å for Cl, 1.4 Å for Pr and 2.7 Å for O", "note": "The lattice lengths are the unstrained crystal's, and the bare levels the strained film's.", "hse06_gap_eV": 5.89, "r2scan_rvv10_gap_without_spin_orbit_coupling_eV": 4.99, "spin_orbit_coupling_included": true, "bare_ionisation_energy_eV": 7.95, "bare_electron_affinity_eV": 2.06}, "fit": "2 cells of PrOCl(001) on 1 of NaYS₂(10-14), with [100] along [1-210], in 31.6 Å² and 64 atoms; the film is strained by −1.8% and −2.7% in the plane and +2.7% along its normal", "values": {"valence_offset_eV": -1.62, "conduction_offset_eV": 1.09, "work_of_separation_J_per_m2": 0.66, "shortest_distance_across_A": 2.68, "interface_dipole_eV": 0.55, "alignment": "straddling (type I), with the lower conduction edge in NaYS₂ and the higher valence edge in NaYS₂"}, "standard_errors": {}, "definitions": {"valence_offset_eV": "The film's valence edge less the substrate's.", "conduction_offset_eV": "The film's conduction edge less the substrate's.", "work_of_separation_J_per_m2": "The energy to part the interface into two relaxed slabs, with the film still strained.", "shortest_distance_across_A": "The shortest distance between an atom of the substrate and one of the film.", "interface_dipole_eV": "How far joining raises the film's levels against the substrate's, from where a common vacuum level puts them."}, "search": ["the learned potential PET-MAD, with D3's dispersion, relaxed 32 placings, and has a work of separation of 0.71 J/m² for this one", "NaYS₂ ends, before relaxing and in one cell of its face, in NaYS₂, NaYS₂ at 2.9 Å", "PrOCl ends, before relaxing and in one cell of its face, in Cl, Pr at 1.3 Å, O₂ at 2.5 Å", "the potential has no spin, and was given La in place of Pr"], "other_endings": [], "bonding": "shortest distance across 2.68 Å (Cl–Na, the film's atom first); contacts within 1.17 times their covalent radii and 0.7 Å of both atoms' shortest: Cl–Na 3.2 per nm² at 2.68 Å, Cl–Y 3.2 per nm² at 2.74 Å, Pr–S 3.2 per nm² at 3.60 Å", "structure": {"cell_A": [[3.959, 0.0, 0.0], [0.0, 7.992, 0.0], [0.0, 0.0, 53.76]], "symbols": "S Na Y S S Na Y S S Na Y S S Na Y S S Na Y S S Na Y S S Na Y S Cl Pr O O Pr Cl Cl Pr O O Pr Cl Cl Pr O O Pr Cl Cl Pr O O Pr Cl Cl Pr O O Pr Cl Cl Pr O O Pr Cl", "substrate_atoms": 28, "positions_from_the_learned_potential_A": [[1.98, 6.35, 7.38], [0.0, 4.25, 7.5], [0.0, 0.13, 7.67], [1.98, 2.05, 7.58], [0.0, 0.29, 10.31], [1.98, 6.17, 10.3], [1.98, 2.21, 10.31], [3.96, 4.09, 10.4], [1.98, 2.25, 13.07], [3.96, 0.15, 13.14], [3.96, 4.14, 13.14], [1.98, 6.04, 13.21], [3.96, 4.21, 15.88], [1.98, 2.11, 15.96], [1.98, 6.11, 15.96], [3.96, 0.01, 16.03], [1.98, 6.17, 18.7], [3.96, 4.07, 18.77], [3.96, 0.07, 18.77], [1.98, 1.97, 18.84], [0.0, 0.13, 21.5], [1.98, 6.03, 21.62], [1.98, 2.02, 21.6], [0.0, 3.93, 21.61], [1.98, 2.12, 24.34], [0.0, 7.94, 24.31], [0.0, 4.06, 24.29], [1.98, 5.85, 24.6], [1.98, 5.9, 46.38], [0.0, 3.9, 44.92], [0.01, 5.9, 43.66], [1.98, 3.9, 43.65], [1.98, 5.9, 42.39], [0.0, 3.9, 40.99], [1.98, 5.9, 39.21], [0.0, 3.9, 37.85], [0.0, 5.9, 36.61], [1.98, 3.9, 36.6], [1.98, 5.9, 35.36], [0.0, 3.9, 34.01], [1.98, 5.9, 32.22], [0.0, 3.92, 30.82], [0.01, 5.91, 29.53], [1.98, 3.91, 29.54], [1.98, 5.92, 28.25], [0.0, 3.86, 27.02], [1.98, 1.91, 46.38], [0.0, 7.9, 44.92], [0.01, 1.91, 43.66], [1.98, 7.9, 43.65], [1.98, 1.91, 42.39], [0.0, 7.9, 40.99], [1.98, 1.91, 39.21], [0.0, 7.9, 37.85], [0.0, 1.91, 36.61], [1.98, 7.9, 36.6], [1.98, 1.91, 35.36], [0.0, 7.9, 34.01], [1.98, 1.91, 32.22], [0.0, 7.89, 30.84], [0.01, 1.9, 29.59], [1.98, 7.89, 29.57], [1.98, 1.88, 28.32], [0.0, 7.96, 26.98]], "relaxed_positions_A": [[1.98, 6.35, 7.38], [0.0, 4.25, 7.5], [0.0, 0.13, 7.67], [1.98, 2.05, 7.58], [0.0, 0.29, 10.31], [1.98, 6.17, 10.3], [1.98, 2.21, 10.31], [3.96, 4.09, 10.4], [1.98, 2.25, 13.07], [3.96, 0.15, 13.14], [3.96, 4.14, 13.14], [1.98, 6.04, 13.21], [3.96, 4.21, 15.88], [1.98, 2.11, 15.96], [1.98, 6.11, 15.96], [3.96, 0.01, 16.03], [1.98, 6.17, 18.7], [3.96, 4.07, 18.77], [3.96, 0.07, 18.77], [1.98, 1.97, 18.84], [0.0, 0.14, 21.51], [1.98, 6.04, 21.63], [1.98, 2.03, 21.6], [0.0, 3.94, 21.62], [1.98, 2.12, 24.34], [0.0, 7.94, 24.32], [0.0, 4.06, 24.3], [1.98, 5.85, 24.66], [1.98, 5.91, 46.31], [0.0, 3.91, 44.85], [0.01, 5.91, 43.59], [1.99, 3.91, 43.58], [1.98, 5.91, 42.32], [0.0, 3.91, 40.92], [1.98, 5.9, 39.14], [0.0, 3.91, 37.78], [0.0, 5.91, 36.54], [1.98, 3.91, 36.53], [1.98, 5.91, 35.29], [0.0, 3.91, 33.93], [1.98, 5.9, 32.15], [0.0, 3.92, 30.78], [0.0, 5.91, 29.52], [1.98, 3.92, 29.53], [1.98, 5.93, 28.26], [0.0, 3.83, 27.03], [1.98, 1.91, 46.31], [0.0, 7.9, 44.85], [0.01, 1.91, 43.59], [1.99, 7.9, 43.58], [1.98, 1.91, 42.32], [0.0, 7.9, 40.92], [1.98, 1.91, 39.14], [0.0, 7.9, 37.78], [0.0, 1.91, 36.54], [1.98, 7.9, 36.53], [1.98, 1.91, 35.29], [0.0, 7.9, 33.93], [1.98, 1.91, 32.15], [0.0, 7.89, 30.8], [0.0, 1.91, 29.59], [1.98, 7.89, 29.56], [1.98, 1.89, 28.34], [0.0, 7.98, 27.0]], "largest_force_eV_per_A": 0.034}, "run_times": ["structure search with the learned potential PET-MAD and D3 (64 atoms): 109 s on 16 vCPUs (AMD EPYC).", "r²SCAN+rVV10 potentials and edges of a bulk crystal in our DFT code, 2 runs (4 to 6 atoms): 6 s each on 16 vCPUs (AMD EPYC).", "HSE06 band edges of a bulk crystal in our DFT code (4 atoms): 6 s on 16 vCPUs (AMD EPYC).", "HSE06 band edges of a bulk crystal in our DFT code (6 atoms): 62 s on 16 vCPUs (AMD EPYC).", "r²SCAN+rVV10 relaxation of a slab in our DFT code, 3 runs (28 to 64 atoms): 19 to 93 s each on 16 vCPUs (AMD EPYC, Intel Xeon).", "r²SCAN+rVV10 single point of a slab in our DFT code, 3 runs (28 to 64 atoms): 11 to 59 s each on 16 vCPUs (AMD EPYC)."]}